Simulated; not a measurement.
{"material": "P6₃/mmc Ti₂AlN(0001) on P-4m2 Si₃Ge(112) [diamond structure (110)]", "family": "metals on semiconductors and insulators", "design": {"substrate": "Si3Ge", "film": "Ti2AlN", "fit": 1}, "method": "One abrupt interface between two stoichiometric slabs in vacuum, at 0 K, with the film strained to the substrate. Indices are on the axes of each space group's standard setting. Each crystal was relaxed beforehand in r²SCAN+rVV10 in VASP. The learned potential PET-MAD ranked its faces and endings, and with D3 chose the arrangement, and but for magnetic metals and some other magnets set the film's thinning and inner displacements and each slab's far face, which DFT holds as they are. r²SCAN+rVV10 in our DFT code (PAW, 480 eV, dipole correction) relaxed up to 6 Å on each side of the interface, and the same atoms of each slab alone, for up to three pairs of endings. The values are those of the pair with the highest work of separation less the cost of its two cuts, which is the potential's less what the bare slabs gain in DFT. Band edges are those of the unstrained bulk crystals in HSE06, plus any spin–orbit shift from r²SCAN in VASP, lined up by the atoms' potentials in each slab's middle, and followed to the interface along any field there.", "check_against_measurements": {"summary": "The barriers were compared with published measurements on 249 pairs, whatever face was measured and with a pair's two barriers related by its measured gap, and were 0.45 eV off for electrons and 0.53 for holes (root mean square), with the largest misses on wide gaps. Their differences between two substrates under one metal beat predicting none, though for electrons only narrowly without the gaps of over 5 eV, but those between two metals on one substrate didn't: they were 0.44 eV off against 0.38, though 70% of those measured at 0.2 eV or more had the right sign. The works were compared with those of 62 pairs, mostly from liquid drops on ceramics or glass and then raised by 28% (the median by which the solid metals' calculated surface energies exceed their liquids' measured surface tensions), and were 0.76 J/m² too high on average, most of all on nitrides, SiC and diamond, and their differences were worse than predicting none (1.04 against 0.54 J/m²). The dipole is unchecked. Where two metals' barriers were calculated to differ by 0.65 eV or more, the measured difference was typically a third of that, so a ranking of metals is the calculation's, and may not hold in real contacts. The 25 electron barriers that were calculated at 0.6 eV or less, with 1.5 eV or more for holes, were 0.5 eV too low on average. About a fifth of the library was added after this comparison: most of its magnets, ordered alloys and semimetals, every crystal of over 24 atoms, and those with Pr, Nd or a noble gas. Eleven electron barriers with those metals, seven of them Cr's, were then 0.77 eV off, or 0.43 without Cr on BN, which was 2.2 eV too low. Three more were stopped unfinished.", "properties": {"electron barrier": {"bar": "missed, with an error in a change of substrate of 0.63 eV, against a bar of 0.40 and 1.31 for predicting no change", "least_change_taken_as_resolved": "0.65 eV"}, "hole barrier": {"bar": "missed, with an error in a change of substrate of 0.80 eV, against a bar of 0.40 and 1.71 for predicting no change", "least_change_taken_as_resolved": "0.8 eV"}}, "failed": {"a barrier's change between two metals on one substrate": "an error of 0.44 eV, against a bar of 0.40 and 0.38 for predicting no change", "work of separation": "an error in a change of 1.04 J/m², against a bar of 0.45 and 0.54 for predicting no change"}}, "known_limit": "Against measurements of liquid metals on crystals with a gap, this method's works of separation did worse than predicting no change. They are those of ideal, clean faces, and can be many times the measured ones, above all on diamond, SiC and nitrides.", "warnings": ["Si₃Ge is a small ordered cell, which stands for a crystal whose mixed atoms are usually disordered. Its gap and band edges may differ from a random one's by a few tenths of an eV.", "Nothing tests how far the two crystals would react in time, or whether this interface could be grown. Other faces, endings or oxygen contents can give very different values."], "caution": "Some of these results are doubtful; see the notes after them.", "substrate": {"formula": "Si3Ge", "space_group": "P-4m2", "lattice_lengths_A": [3.868, 3.868, 5.496], "face": "(112)", "cells_in_the_ending": 1, "outer_planes_before_relaxing": "Si₃Ge, Si₃Ge at 2.0 Å", "on_the_relaxed_bare_face": "each element's outermost atom lies at a depth of 0.0 Å for Ge and 0.3 Å for Si", "hse06_gap_eV": 0.82, "r2scan_rvv10_gap_without_spin_orbit_coupling_eV": 0.47, "spin_orbit_coupling_included": true, "bare_ionisation_energy_eV": 5.25, "bare_electron_affinity_eV": 4.42}, "film": {"formula": "Ti2AlN", "space_group": "P6_3/mmc", "lattice_lengths_A": [2.975, 2.975, 13.605], "face": "(0001)", "cells_in_the_ending": 1, "outer_planes_before_relaxing": "Ti, N at 1.2 Å, Ti at 2.3 Å", "on_the_relaxed_bare_face": "each element's outermost atom lies at a depth of 0.0 Å for Ti, 1.1 Å for N and 4.5 Å for Al", "note": "The lattice lengths are the unstrained crystal's, and the bare levels the strained film's.", "bare_work_function_eV": 4.88}, "fit": "11 cells of Ti₂AlN(0001) on 2 of Si₃Ge(112), with [5-4-10] along [11-1], in 84.8 Å² and 192 atoms; the film is strained by +3.5% and −2.8% in the plane and −0.1% along its normal", "values": {"electron_barrier_eV": 0.33, "hole_barrier_eV": 0.49, "work_of_separation_J_per_m2": 3.96, "shortest_distance_across_A": 2.47, "interface_dipole_eV": 0.13}, "standard_errors": {}, "definitions": {"electron_barrier_eV": "The substrate's conduction edge less the Fermi level.", "hole_barrier_eV": "The Fermi level less the substrate's valence edge.", "work_of_separation_J_per_m2": "The energy to part the interface into two relaxed slabs, with the film still strained.", "shortest_distance_across_A": "The shortest distance between an atom of the substrate and one of the film.", "interface_dipole_eV": "How far joining raises the film's levels against the substrate's, from where a common vacuum level puts them."}, "search": ["the learned potential PET-MAD, with D3's dispersion, relaxed 64 placings of 2 pairs of endings, and has a work of separation of 4.24 J/m² for this one", "Si₃Ge ends, before relaxing and in one cell of its face, in Si₃Ge, Si₃Ge at 2.0 Å", "Ti₂AlN ends, before relaxing and in one cell of its face, in Ti, N at 1.2 Å, Ti at 2.3 Å", "Si₃Ge's indices are on its ordered cell's axes, and its (112) is the (110) face of its parent diamond structure", "the far face of Si₃Ge, away from the interface, is capped with hydrogen, which the count of atoms includes"], "other_endings": [], "bonding": "shortest distance across 2.47 Å (Ti–Si, the film's atom first); contacts within 1.17 times their covalent radii and 0.7 Å of both atoms' shortest: Ti–Si 21.2 per nm² at 2.47–3.03 Å, Ti–Ge 7.1 per nm² at 2.48–2.93 Å", "structure": {"cell_A": [[0.0, 7.754, 0.0], [-10.941, 0.0, 0.0], [0.0, 0.0, 50.4]], "symbols": "Si Ge Si Si Si Ge Si Si Si Ge Si Si Si Ge Si Si Si Ge Si Si Si Ge Si Si Si Ge Si Si Si Ge Si Si Si Ge Si Si Si Ge Si Si Si Ge Si Si Si Ge Si Si H H H H Si Ge Si Si Si Ge Si Si Si Ge Si Si Si Ge Si Si Si Ge Si Si Si Ge Si Si Si Ge Si Si Si Ge Si Si Si Ge Si Si Si Ge Si Si Si Ge Si Si Si Ge Si Si H H H H Al Ti N Ti Al Ti N Ti Al Ti N Ti Al Ti N Ti Al Ti N Ti Al Ti N Ti Al Ti N Ti Al Ti N Ti Al Ti N Ti Al Ti N Ti Al Ti N Ti Al Ti N Ti Al Ti N Ti Al Ti N Ti Al Ti N Ti Al Ti N Ti Al Ti N Ti Al Ti N Ti Al Ti N Ti Al Ti N Ti Al Ti N Ti Al Ti N Ti", "substrate_atoms": 104, "positions_from_the_learned_potential_A": [[-4.06, 3.8, 8.46], [-2.75, 5.78, 8.48], [-2.75, 1.87, 8.49], [-4.12, 7.72, 8.49], [-1.36, 1.85, 10.38], [-5.46, 3.82, 10.39], [-5.47, 7.69, 10.41], [-1.37, 5.77, 10.41], [-4.1, 7.66, 12.31], [-2.74, 1.87, 12.33], [-2.73, 5.75, 12.34], [-4.1, 3.84, 12.35], [-1.37, 5.72, 14.25], [-5.47, 7.68, 14.27], [-5.47, 3.8, 14.27], [-1.37, 1.89, 14.29], [-4.1, 3.79, 16.19], [-2.74, 5.75, 16.21], [-2.74, 1.88, 16.21], [-4.1, 7.71, 16.23], [-1.37, 1.86, 18.13], [-5.47, 3.82, 18.14], [-5.47, 7.7, 18.14], [-1.37, 5.78, 18.16], [-4.1, 7.69, 20.06], [-2.74, 1.89, 20.08], [-2.74, 5.77, 20.08], [-4.1, 3.85, 20.1], [-1.37, 5.76, 22.0], [-5.47, 7.72, 22.02], [-5.47, 3.84, 22.02], [-1.37, 1.92, 22.04], [-4.1, 3.83, 23.94], [-2.74, 5.79, 23.96], [-2.74, 1.91, 23.96], [-4.1, 7.75, 23.98], [-1.44, 1.88, 25.9], [-5.43, 3.87, 25.94], [-5.44, 7.74, 25.9], [-1.38, 5.76, 25.93], [-4.04, 7.67, 27.8], [-2.75, 1.97, 27.95], [-2.7, 5.78, 27.87], [-4.19, 3.91, 28.02], [-1.46, 5.97, 29.86], [-5.16, 7.29, 29.83], [-5.75, 3.86, 29.87], [-1.28, 2.37, 29.86], [-4.94, 3.8, 7.25], [-1.85, 5.8, 7.24], [-1.89, 1.84, 7.27], [-4.99, 7.72, 7.28], [-9.53, 3.8, 8.46], [-8.22, 5.78, 8.48], [-8.22, 1.87, 8.49], [-9.59, 7.72, 8.49], [-6.83, 1.85, 10.38], [-10.94, 3.82, 10.39], [-0.0, 7.69, 10.41], [-6.84, 5.77, 10.41], [-9.57, 7.66, 12.31], [-8.21, 1.87, 12.33], [-8.2, 5.75, 12.34], [-9.57, 3.84, 12.35], [-6.84, 5.72, 14.25], [0.0, 7.68, 14.27], [0.0, 3.8, 14.27], [-6.84, 1.89, 14.29], [-9.57, 3.79, 16.19], [-8.21, 5.75, 16.21], [-8.21, 1.88, 16.21], [-9.57, 7.71, 16.23], [-6.84, 1.86, 18.13], [0.0, 3.82, 18.14], [0.0, 7.7, 18.14], [-6.84, 5.78, 18.16], [-9.57, 7.69, 20.06], [-8.21, 1.89, 20.08], [-8.21, 5.77, 20.08], [-9.57, 3.85, 20.1], [-6.84, 5.76, 22.0], [0.0, 7.72, 22.02], [0.0, 3.84, 22.02], [-6.84, 1.92, 22.04], [-9.57, 3.83, 23.94], [-8.21, 5.79, 23.96], [-8.21, 1.91, 23.96], [-9.57, 7.75, 23.98], [-6.79, 1.91, 25.85], [-0.02, 3.8, 25.87], [-0.08, 7.73, 25.86], [-6.79, 5.83, 25.9], [-9.59, 7.73, 27.69], [-8.13, 1.84, 27.79], [-8.29, 5.79, 27.68], [-9.54, 3.83, 27.77], [-7.61, 5.59, 29.87], [-10.58, 0.29, 29.8], [-10.64, 4.16, 29.79], [-6.83, 1.52, 29.82], [-10.41, 3.8, 7.25], [-7.32, 5.8, 7.24], [-7.36, 1.84, 7.27], [-10.46, 7.72, 7.28], [-7.94, 6.14, 43.16], [-9.25, 5.0, 40.94], [-7.59, 4.54, 39.77], [-7.92, 6.19, 38.61], [-9.24, 5.04, 36.41], [-7.92, 6.22, 34.17], [-7.58, 4.57, 33.05], [-9.24, 4.98, 31.88], [-9.93, 0.5, 43.16], [-0.3, 7.11, 40.94], [-9.58, 6.65, 39.77], [-9.91, 0.55, 38.61], [-0.29, 7.15, 36.41], [-9.9, 0.55, 34.17], [-9.57, 6.65, 33.0], [-0.34, 7.07, 31.98], [-8.93, 3.32, 43.16], [-10.25, 2.18, 40.94], [-8.59, 1.72, 39.77], [-8.92, 3.37, 38.61], [-10.24, 2.22, 36.41], [-8.91, 3.35, 34.17], [-8.6, 1.72, 32.97], [-10.3, 2.2, 31.8], [-1.97, 7.55, 43.16], [-3.28, 6.41, 40.94], [-1.63, 5.95, 39.77], [-1.96, 7.6, 38.61], [-3.27, 6.45, 36.41], [-1.97, 7.59, 34.23], [-1.64, 5.92, 33.12], [-3.25, 6.41, 31.86], [-0.98, 2.61, 43.16], [-2.29, 1.47, 40.94], [-0.63, 1.01, 39.77], [-0.96, 2.66, 38.61], [-2.28, 1.51, 36.41], [-0.94, 2.65, 34.21], [-0.64, 1.01, 33.04], [-2.32, 1.46, 31.96], [-10.92, 5.43, 43.16], [-1.3, 4.29, 40.94], [-10.58, 3.83, 39.77], [-10.91, 5.48, 38.61], [-1.28, 4.33, 36.41], [-10.89, 5.47, 34.21], [-10.58, 3.82, 33.07], [-1.31, 4.27, 31.86], [-4.95, 6.84, 43.16], [-6.27, 5.7, 40.94], [-4.61, 5.24, 39.77], [-4.94, 6.89, 38.61], [-6.26, 5.74, 36.41], [-4.95, 6.9, 34.2], [-4.59, 5.24, 33.06], [-6.19, 5.71, 31.86], [-3.96, 1.91, 43.16], [-5.27, 0.77, 40.94], [-3.62, 0.31, 39.77], [-3.95, 1.96, 38.61], [-5.26, 0.81, 36.41], [-3.96, 1.96, 34.22], [-3.64, 0.29, 33.08], [-5.28, 0.82, 31.96], [-2.96, 4.73, 43.16], [-4.28, 3.59, 40.94], [-2.62, 3.13, 39.77], [-2.95, 4.78, 38.61], [-4.27, 3.63, 36.41], [-2.95, 4.77, 34.21], [-2.6, 3.11, 33.1], [-4.24, 3.6, 31.93], [-6.94, 1.2, 43.16], [-8.26, 0.06, 40.94], [-6.6, 7.36, 39.77], [-6.93, 1.25, 38.61], [-8.25, 0.1, 36.41], [-6.95, 1.26, 34.18], [-6.61, 7.37, 32.99], [-8.27, 0.09, 31.76], [-5.95, 4.02, 43.16], [-7.26, 2.88, 40.94], [-5.6, 2.42, 39.77], [-5.93, 4.07, 38.61], [-7.25, 2.92, 36.41], [-5.94, 4.09, 34.21], [-5.62, 2.47, 33.07], [-7.24, 2.93, 31.88]], "relaxed_positions_A": [[-4.06, 3.8, 8.46], [-2.75, 5.78, 8.48], [-2.75, 1.87, 8.49], [-4.12, 7.72, 8.49], [-1.36, 1.85, 10.38], [-5.46, 3.82, 10.39], [-5.47, 7.69, 10.41], [-1.37, 5.77, 10.41], [-4.1, 7.66, 12.31], [-2.74, 1.87, 12.33], [-2.73, 5.75, 12.34], [-4.1, 3.84, 12.35], [-1.37, 5.72, 14.25], [-5.47, 7.68, 14.27], [-5.47, 3.8, 14.27], [-1.37, 1.89, 14.29], [-4.1, 3.79, 16.19], [-2.74, 5.75, 16.21], [-2.74, 1.88, 16.21], [-4.1, 7.71, 16.23], [-1.37, 1.86, 18.13], [-5.47, 3.82, 18.14], [-5.47, 7.7, 18.14], [-1.37, 5.78, 18.16], [-4.1, 7.69, 20.06], [-2.74, 1.89, 20.08], [-2.74, 5.77, 20.08], [-4.1, 3.85, 20.1], [-1.37, 5.76, 22.0], [-5.47, 7.72, 22.02], [-5.47, 3.84, 22.02], [-1.37, 1.92, 22.04], [-4.1, 3.83, 23.94], [-2.74, 5.79, 23.96], [-2.74, 1.91, 23.96], [-4.1, 7.75, 23.98], [-1.46, 1.88, 25.92], [-5.4, 3.86, 25.95], [-5.43, 7.75, 25.91], [-1.37, 5.75, 25.92], [-4.05, 7.66, 27.83], [-2.73, 1.95, 27.99], [-2.69, 5.77, 27.88], [-4.19, 3.89, 28.04], [-1.53, 6.03, 29.92], [-5.16, 7.27, 29.88], [-5.75, 3.88, 29.89], [-1.26, 2.38, 29.91], [-4.94, 3.8, 7.25], [-1.85, 5.8, 7.24], [-1.89, 1.84, 7.27], [-4.99, 7.72, 7.28], [-9.53, 3.8, 8.46], [-8.22, 5.78, 8.48], [-8.22, 1.87, 8.49], [-9.59, 7.72, 8.49], [-6.83, 1.85, 10.38], [-10.94, 3.82, 10.39], [-0.0, 7.69, 10.41], [-6.84, 5.77, 10.41], [-9.57, 7.66, 12.31], [-8.21, 1.87, 12.33], [-8.2, 5.75, 12.34], [-9.57, 3.84, 12.35], [-6.84, 5.72, 14.25], [0.0, 7.68, 14.27], [0.0, 3.8, 14.27], [-6.84, 1.89, 14.29], [-9.57, 3.79, 16.19], [-8.21, 5.75, 16.21], [-8.21, 1.88, 16.21], [-9.57, 7.71, 16.23], [-6.84, 1.86, 18.13], [0.0, 3.82, 18.14], [0.0, 7.7, 18.14], [-6.84, 5.78, 18.16], [-9.57, 7.69, 20.06], [-8.21, 1.89, 20.08], [-8.21, 5.77, 20.08], [-9.57, 3.85, 20.1], [-6.84, 5.76, 22.0], [0.0, 7.72, 22.02], [0.0, 3.84, 22.02], [-6.84, 1.92, 22.04], [-9.57, 3.83, 23.94], [-8.21, 5.79, 23.96], [-8.21, 1.91, 23.96], [-9.57, 7.75, 23.98], [-6.78, 1.91, 25.84], [-0.02, 3.78, 25.87], [-0.08, 7.73, 25.86], [-6.77, 5.81, 25.9], [-9.58, 7.74, 27.68], [-8.11, 1.85, 27.8], [-8.27, 5.79, 27.69], [-9.54, 3.83, 27.77], [-7.71, 5.57, 29.91], [-10.45, 0.26, 29.85], [-10.54, 4.15, 29.86], [-6.88, 1.5, 29.85], [-10.41, 3.8, 7.25], [-7.32, 5.8, 7.24], [-7.36, 1.84, 7.27], [-10.46, 7.72, 7.28], [-7.96, 6.18, 43.23], [-9.28, 5.04, 41.0], [-7.62, 4.58, 39.84], [-7.95, 6.23, 38.68], [-9.27, 5.08, 36.47], [-7.95, 6.24, 34.22], [-7.61, 4.59, 33.1], [-9.27, 5.01, 31.93], [-9.95, 0.54, 43.23], [-0.33, 7.16, 41.0], [-9.61, 6.7, 39.84], [-9.94, 0.59, 38.68], [-0.32, 7.2, 36.47], [-9.93, 0.57, 34.22], [-9.61, 6.67, 33.05], [-0.38, 7.08, 31.97], [-8.96, 3.36, 43.23], [-10.27, 2.22, 41.0], [-8.61, 1.76, 39.84], [-8.94, 3.41, 38.68], [-10.26, 2.26, 36.47], [-8.95, 3.38, 34.22], [-8.62, 1.74, 33.0], [-10.3, 2.19, 31.85], [-2.0, 7.59, 43.23], [-3.31, 6.45, 41.0], [-1.65, 5.99, 39.84], [-1.98, 7.64, 38.68], [-3.3, 6.49, 36.47], [-2.0, 7.61, 34.27], [-1.67, 5.94, 33.14], [-3.3, 6.42, 31.93], [-1.0, 2.66, 43.23], [-2.32, 1.52, 41.0], [-0.66, 1.06, 39.84], [-0.99, 2.71, 38.68], [-2.3, 1.56, 36.47], [-0.98, 2.67, 34.25], [-0.67, 1.02, 33.07], [-2.36, 1.47, 32.0], [-10.95, 5.48, 43.23], [-1.32, 4.34, 41.0], [-10.6, 3.88, 39.84], [-10.93, 5.53, 38.68], [-1.31, 4.38, 36.47], [-10.94, 5.49, 34.25], [-10.61, 3.83, 33.1], [-1.31, 4.28, 31.88], [-4.98, 6.89, 43.23], [-6.29, 5.75, 41.0], [-4.64, 5.29, 39.84], [-4.97, 6.94, 38.68], [-6.28, 5.79, 36.47], [-4.98, 6.92, 34.25], [-4.62, 5.26, 33.09], [-6.24, 5.7, 31.89], [-3.99, 1.95, 43.23], [-5.3, 0.81, 41.0], [-3.64, 0.35, 39.84], [-3.97, 2.0, 38.68], [-5.29, 0.85, 36.47], [-3.98, 1.97, 34.27], [-3.68, 0.3, 33.1], [-5.31, 0.85, 31.98], [-2.99, 4.77, 43.23], [-4.3, 3.63, 41.0], [-2.65, 3.17, 39.84], [-2.98, 4.82, 38.68], [-4.29, 3.67, 36.47], [-2.98, 4.79, 34.25], [-2.61, 3.13, 33.12], [-4.25, 3.62, 31.99], [-6.97, 1.25, 43.23], [-8.28, 0.11, 41.0], [-6.62, 7.4, 39.84], [-6.95, 1.3, 38.68], [-8.27, 0.15, 36.47], [-6.98, 1.28, 34.23], [-6.63, 7.4, 33.03], [-8.3, 0.1, 31.82], [-5.97, 4.07, 43.23], [-7.29, 2.93, 41.0], [-5.63, 2.47, 39.84], [-5.96, 4.12, 38.68], [-7.28, 2.97, 36.47], [-5.98, 4.11, 34.24], [-5.65, 2.49, 33.1], [-7.28, 2.96, 31.87]], "largest_force_eV_per_A": 0.03}, "notes_on_the_results": {"warnings": ["Alone, the slab of Si₃Ge has states deep in its gap, as a face that isn't fully reconstructed does. Its bare levels, the dipole and the work may therefore be far from a real surface's, and so may the line-up where the crystals hardly bond."]}, "run_times": ["structure search with the learned potential PET-MAD and D3 (192 atoms): 790 s on 16 vCPUs (AMD EPYC).", "r²SCAN+rVV10 potentials and edges of a bulk crystal in our DFT code (4 atoms): 4 s on 16 vCPUs (AMD EPYC).", "HSE06 band edges of a bulk crystal in our DFT code (4 atoms): 7 s on 16 vCPUs (AMD EPYC).", "r²SCAN+rVV10 relaxation of a slab in our DFT code, 3 runs (88 to 192 atoms): 61 to 437 s each on 16 vCPUs (AMD EPYC).", "r²SCAN+rVV10 single point of a slab in our DFT code (192 atoms): 222 s on 60 vCPUs (Intel Xeon).", "r²SCAN+rVV10 single point of a slab in our DFT code, 2 runs (88 to 104 atoms): 103 to 395 s each on 16 vCPUs (AMD EPYC, Intel Xeon)."]}